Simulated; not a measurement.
{"material": "R-3m Ba₃Nb₂O₈(0001) on R-3c CaCO₃(0001)", "family": "junctions of semiconductors and insulators", "design": {"substrate": "CaCO3", "film": "Ba3Nb2O8", "fit": 1}, "method": "One abrupt interface between two stoichiometric slabs in vacuum, at 0 K, with the film strained to the substrate. Indices are on the axes of each space group's standard setting. Each crystal was relaxed beforehand in r²SCAN+rVV10 in VASP. The learned potential PET-MAD ranked its faces and endings, and with D3 chose the arrangement, and but for magnetic metals and some other magnets set the film's thinning and inner displacements and each slab's far face, which DFT holds as they are. r²SCAN+rVV10 in our DFT code (PAW, 480 eV, dipole correction) relaxed up to 6 Å on each side of the interface, and the same atoms of each slab alone, for up to three pairs of endings. The values are those of the pair with the highest work of separation less the cost of its two cuts, which is the potential's less what the bare slabs gain in DFT. Band edges are those of the unstrained bulk crystals in HSE06, plus any spin–orbit shift from r²SCAN in VASP, lined up by the atoms' potentials in each slab's middle, and followed to the interface along any field there.", "check_against_measurements": {"summary": "The valence offsets were compared with published measurements on 103 pairs, whatever face was measured, and the conduction offsets on 40, many of them derived from measured gaps. They were 0.91 and 0.93 eV off (root mean square). Half of the valence offsets were within 0.38 eV, but 19 missed by over 1 eV, and the worst by 3.9 eV. Sorted afterwards, those with a face that is said to be made neutral by a partly filled plane, or with a warning of a field, did no better than predicting no change, and those with a gap of over 6 eV were about 1.2 eV off. The work and the dipole are unchecked. About a fifth of the library was added after this comparison: most of its magnets, ordered alloys and semimetals, every crystal of over 24 atoms, and those with Pr, Nd or a noble gas.", "properties": {"valence offset": {"bar": "missed, with a mean error in a change of 0.92 eV, against a bar of 0.35 and 1.76 for predicting no change", "least_change_taken_as_resolved": "0.95 eV"}, "conduction offset": {"bar": "missed, with a mean error in a change of 0.70 eV, against a bar of 0.35 and 1.42 for predicting no change", "least_change_taken_as_resolved": "0.95 eV"}}}, "known_limit": "Our DFT code often warns that a k-mesh, which is shifted off Γ, lacks the crystal's symmetry. For 107 bulk crystals with that warning, the HSE06 gaps were within 0.1 eV of VASP's. Its effect on the slabs is untested.", "warnings": ["Nothing tests how far the two crystals would react in time, or whether this interface could be grown. Other faces, endings or oxygen contents can give very different values."], "caution": "Some of these results are doubtful; see the notes after them.", "substrate": {"formula": "CaCO3", "space_group": "R-3c", "lattice_lengths_A": [5.006, 5.006, 16.782], "face": "(0001)", "cells_in_the_ending": 2, "outer_planes_before_relaxing": "Ca, C₂O₆ at 1.4 Å, Ca₂ at 2.8 Å", "on_the_relaxed_bare_face": "each element's outermost atom lies at a depth of 0.0 Å for Ca, 0.2 Å for O and 0.6 Å for C", "hse06_gap_eV": 7.13, "r2scan_rvv10_gap_without_spin_orbit_coupling_eV": 5.76, "spin_orbit_coupling_included": false, "bare_ionisation_energy_eV": 6.2, "bare_electron_affinity_eV": -0.94}, "film": {"formula": "Ba3Nb2O8", "space_group": "R-3m", "lattice_lengths_A": [6.006, 6.006, 21.349], "face": "(0001)", "cells_in_the_ending": 1, "outer_planes_before_relaxing": "Ba, O₃ at 0.7 Å, Nb at 1.3 Å, O at 2.6 Å", "on_the_relaxed_bare_face": "each element's outermost atom lies at a depth of 0.0 Å for Ba, 0.6 Å for O and 1.2 Å for Nb", "note": "The lattice lengths are the unstrained crystal's, and the bare levels the strained film's.", "hse06_gap_eV": 6.19, "r2scan_rvv10_gap_without_spin_orbit_coupling_eV": 5.24, "spin_orbit_coupling_included": true, "bare_ionisation_energy_eV": 5.26, "bare_electron_affinity_eV": -0.93}, "fit": "3 cells of Ba₃Nb₂O₈(0001) on 4 of CaCO₃(0001), with [1-100] along [1-210], in 86.8 Å² and 257 atoms; the film is strained by −3.8% and −3.8% in the plane and +2.9% along its normal", "values": {"valence_offset_eV": -0.27, "conduction_offset_eV": -1.21, "work_of_separation_J_per_m2": 1.28, "shortest_distance_across_A": 2.21, "interface_dipole_eV": -1.2, "alignment": "staggered (type II), with the lower conduction edge in Ba₃Nb₂O₈ and the higher valence edge in CaCO₃"}, "standard_errors": {}, "definitions": {"valence_offset_eV": "The film's valence edge less the substrate's.", "conduction_offset_eV": "The film's conduction edge less the substrate's.", "work_of_separation_J_per_m2": "The energy to part the interface into two relaxed slabs, with the film still strained.", "shortest_distance_across_A": "The shortest distance between an atom of the substrate and one of the film.", "interface_dipole_eV": "How far joining raises the film's levels against the substrate's, from where a common vacuum level puts them."}, "search": ["the learned potential PET-MAD, with D3's dispersion, relaxed 32 placings of 2 pairs of endings, and has a work of separation of 1.21 J/m² for this one", "CaCO₃(0001) is made neutral by a partly filled outer plane, and ends, before relaxing and in 2 cells of its face, in Ca, C₂O₆ at 1.4 Å, Ca₂ at 2.8 Å", "Ba₃Nb₂O₈ ends, before relaxing and in one cell of its face, in Ba, O₃ at 0.7 Å, Nb at 1.3 Å, O at 2.6 Å"], "other_endings": ["in the same DFT with CaCO₃ ending in CO₃, Ca₂ at 1.4 Å, C₂O₆ at 2.8 Å, which ranks 0.64 J/m² behind: valence offset +0.36 eV, conduction offset −0.58 eV, dipole −1.82 eV and work of separation 0.52 J/m², with a bare ionisation energy of 7.45 eV for CaCO₃ and O–Ca nearest across (its joined cell's furthest atom, of O, moved 1.16 Å)"], "bonding": "shortest distance across 2.21 Å (O–Ca, the film's atom first); contacts within 1.17 times their covalent radii and 0.7 Å of both atoms' shortest: O–Ca 6.9 per nm² at 2.21–2.64 Å, Ba–O 11.5 per nm² at 2.72–3.17 Å, Ba–C 3.5 per nm² at 2.94–3.23 Å", "structure": {"cell_A": [[-10.013, 0.0, 0.0], [5.006, -8.671, 0.0], [0.0, 0.0, 53.76]], "symbols": "Ca C O O O C O O O Ca Ca C O O O C O O O Ca Ca C O O O C O O O Ca Ca C O O O C O O O Ca Ca C O O O C O O O Ca Ca C O O O C O O O Ca Ca C O O O C O O O Ca Ca C O O O C O O O Ca Ca C O O O C O O O Ca Ca C O O O C O O O Ca Ca C O O O C O O O Ca Ca C O O O C O O O Ca Ca C O O O C O O O Ca Ca C O O O C O O O Ca Ba O O O Nb O Ba O Nb O O O Ba Ba O O O Nb O Ba O Nb O O O Ba Ba O O O Nb O Ba O Nb O O O Ba Ba O O O Nb O Ba O Nb O O O Ba Ba O O O Nb O Ba O Nb O O O Ba Ba O O O Nb O Ba O Nb O O O Ba Ba O O O Nb O Ba O Nb O O O Ba Ba O O O Nb O Ba O Nb O O O Ba Ba O O O Nb O Ba O Nb O O O Ba", "substrate_atoms": 140, "positions_from_the_learned_potential_A": [[-2.51, -1.34, 6.84], [-4.64, -2.97, 7.32], [-0.96, -3.74, 7.47], [-3.48, -3.37, 6.88], [-0.3, -1.64, 7.41], [0.02, -2.89, 7.43], [-5.38, -3.78, 7.93], [1.22, -3.31, 7.35], [-2.38, -6.05, 7.2], [-2.76, -4.47, 8.8], [-7.36, -4.27, 8.87], [-5.02, -5.81, 10.39], [0.63, -4.72, 10.2], [-6.3, -5.79, 10.3], [-1.85, -2.62, 10.15], [-2.5, -1.5, 10.15], [-4.35, -4.72, 10.47], [-1.29, -5.86, 10.08], [-4.4, -6.93, 10.37], [0.0, -2.89, 11.66], [-5.01, -2.89, 11.66], [-2.5, -4.34, 13.06], [-0.65, -1.12, 13.06], [-1.21, -4.34, 13.06], [-5.65, -7.55, 13.06], [-7.51, -4.34, 13.06], [-3.15, -5.45, 13.06], [-6.22, -4.34, 13.06], [-3.15, -3.22, 13.06], [-2.5, -1.45, 14.46], [-5.01, -5.78, 14.46], [-5.01, -2.89, 15.86], [0.65, -1.77, 15.86], [-3.79, -7.23, 15.86], [0.65, -4.01, 15.86], [0.0, -2.89, 15.86], [-1.86, -6.11, 15.86], [-1.29, -2.89, 15.86], [-4.36, -4.01, 15.86], [-7.51, -4.34, 17.25], [-2.5, -4.34, 17.25], [-2.5, -1.45, 18.65], [-5.65, -6.9, 18.65], [-1.21, -1.45, 18.65], [-5.65, -4.66, 18.65], [-5.01, -5.78, 18.65], [-3.15, -2.56, 18.65], [-3.72, -5.78, 18.65], [-0.65, -4.66, 18.65], [-0.07, -2.94, 20.07], [-4.96, -2.95, 20.09], [-2.51, -4.4, 21.57], [-4.29, -7.66, 21.53], [-3.79, -4.51, 21.53], [-6.86, -5.39, 21.37], [-7.52, -4.29, 21.41], [-1.94, -3.25, 21.59], [1.21, -4.32, 21.48], [-1.78, -5.47, 21.65], [-5.26, -5.99, 22.96], [-2.45, -1.29, 22.95], [0.24, -2.92, 24.4], [-5.62, -3.98, 23.98], [-8.65, -2.35, 24.4], [-3.38, -5.97, 24.51], [-4.98, -2.88, 23.98], [0.1, -4.19, 24.42], [-3.71, -2.86, 24.21], [-0.85, -2.2, 24.43], [-2.0, -3.98, 25.42], [-0.01, -5.68, 6.84], [-2.14, -7.3, 7.32], [1.54, -8.08, 7.47], [-0.97, -7.7, 6.88], [2.21, -5.97, 7.41], [2.52, -7.23, 7.43], [-2.88, -8.12, 7.93], [3.72, -7.65, 7.35], [-4.88, -1.71, 7.2], [-5.26, -0.14, 8.8], [-4.86, -8.6, 8.87], [-7.52, -1.47, 10.39], [-1.87, -0.38, 10.2], [-8.8, -1.45, 10.3], [0.65, -6.95, 10.15], [0.0, -5.84, 10.15], [-6.85, -0.39, 10.47], [-3.79, -1.52, 10.08], [-6.9, -2.6, 10.37], [2.5, -7.23, 11.66], [-2.5, -7.23, 11.66], [-5.01, -0.0, 13.06], [1.86, -5.45, 13.06], [-3.72, -0.0, 13.06], [-8.16, -3.22, 13.06], [-10.01, -0.0, 13.06], [-5.65, -1.12, 13.06], [-8.72, -0.0, 13.06], [-0.65, -7.55, 13.06], [0.0, -5.78, 14.46], [-7.51, -1.45, 14.46], [-2.5, -7.23, 15.86], [3.15, -6.11, 15.86], [-6.3, -2.89, 15.86], [3.15, -8.34, 15.86], [2.5, -7.23, 15.86], [-4.36, -1.77, 15.86], [1.21, -7.23, 15.86], [-1.86, -8.34, 15.86], [-10.01, -0.0, 17.25], [-5.01, -0.0, 17.25], [0.0, -5.78, 18.65], [-8.16, -2.56, 18.65], [1.29, -5.78, 18.65], [-8.16, -0.33, 18.65], [-7.51, -1.45, 18.65], [-0.65, -6.9, 18.65], [-6.22, -1.45, 18.65], [-3.15, -0.33, 18.65], [2.51, -7.2, 19.98], [-2.49, -7.17, 20.09], [-4.93, -0.01, 21.42], [-6.91, -3.16, 21.35], [-1.21, -8.64, 21.4], [0.47, -1.2, 21.49], [-0.04, -0.02, 21.44], [0.75, -7.58, 21.44], [3.69, -8.56, 21.39], [-4.3, -1.13, 21.41], [-7.57, -1.35, 22.65], [0.22, -5.89, 22.89], [2.5, -7.45, 24.25], [-2.94, -8.16, 24.27], [3.69, -7.93, 24.12], [-5.63, -1.76, 23.88], [-2.55, -6.94, 24.48], [1.5, -8.25, 24.4], [-1.28, -6.73, 24.66], [2.31, -6.19, 24.19], [-6.28, -0.54, 25.67], [-1.48, -3.65, 46.92], [-6.47, -3.98, 46.28], [-3.71, -4.93, 46.32], [-4.26, -2.06, 46.33], [-3.15, -6.55, 45.64], [-1.5, -3.67, 44.44], [-4.8, -3.65, 44.17], [-3.2, -6.55, 43.78], [-6.48, -0.77, 42.57], [-3.18, -3.65, 41.9], [-5.64, -2.25, 41.9], [-5.62, -5.07, 41.9], [-3.15, -6.55, 41.22], [-4.82, -3.65, 39.72], [-4.78, -6.56, 39.03], [-2.32, -7.95, 39.04], [-2.34, -5.13, 39.04], [-6.48, -0.76, 38.36], [-4.82, -3.66, 37.11], [-3.15, -6.54, 36.8], [3.52, -6.55, 36.5], [-4.81, -3.66, 35.25], [-1.51, -6.54, 34.58], [-3.97, -5.14, 34.58], [-3.95, -7.96, 34.58], [3.53, -6.55, 33.89], [-3.15, -6.54, 32.39], [-3.11, -3.67, 31.71], [-5.66, -2.17, 31.71], [-5.68, -5.13, 31.71], [-4.81, -3.66, 31.03], [-2.75, -6.73, 29.87], [3.44, -6.67, 29.5], [-4.78, -3.71, 29.18], [-3.04, -6.63, 28.06], [-4.8, -6.51, 27.55], [-2.52, -8.16, 27.23], [-2.14, -5.2, 27.34], [-5.14, -4.15, 26.65], [3.53, -6.54, 46.92], [-1.46, -6.87, 46.28], [1.3, -7.82, 46.32], [0.75, -4.95, 46.33], [-3.15, -0.76, 45.64], [3.5, -6.56, 44.44], [0.21, -6.54, 44.17], [-3.2, -0.77, 43.78], [-1.48, -3.66, 42.57], [1.82, -6.54, 41.9], [-0.63, -5.14, 41.9], [-0.62, -7.96, 41.9], [-3.15, -0.77, 41.22], [0.19, -6.54, 39.72], [-4.78, -0.78, 39.03], [-2.32, -2.17, 39.04], [2.67, -8.02, 39.04], [-1.48, -3.66, 38.36], [0.19, -6.55, 37.11], [-3.15, -0.76, 36.8], [-6.49, -0.76, 36.5], [0.19, -6.55, 35.25], [-1.51, -0.76, 34.58], [1.04, -8.03, 34.58], [-3.95, -2.18, 34.58], [-6.48, -0.77, 33.89], [-3.15, -0.76, 32.39], [1.9, -6.56, 31.71], [-0.65, -5.06, 31.71], [-0.67, -8.02, 31.71], [0.18, -6.54, 31.02], [-3.08, -1.01, 29.74], [-6.51, -0.76, 29.56], [0.38, -6.52, 29.19], [-3.21, -0.86, 27.89], [-4.89, -0.35, 27.37], [-2.72, -2.43, 27.06], [2.79, -8.11, 27.32], [0.66, -6.37, 26.57], [-6.49, -0.76, 46.92], [-1.46, -1.09, 46.28], [-8.71, -2.04, 46.32], [-4.26, -7.84, 46.33], [1.86, -3.65, 45.64], [-6.51, -0.78, 44.44], [0.21, -0.76, 44.17], [1.8, -3.66, 43.78], [3.53, -6.55, 42.57], [-8.19, -0.76, 41.9], [4.37, -8.03, 41.9], [-0.62, -2.18, 41.9], [1.86, -3.66, 41.22], [0.19, -0.76, 39.72], [0.23, -3.67, 39.03], [2.68, -5.06, 39.04], [-7.35, -2.24, 39.04], [3.53, -6.55, 38.36], [0.19, -0.77, 37.11], [1.86, -3.65, 36.8], [-1.48, -3.66, 36.5], [0.19, -0.77, 35.25], [-6.52, -3.65, 34.58], [1.04, -2.25, 34.58], [1.05, -5.07, 34.58], [-1.48, -3.66, 33.89], [1.86, -3.65, 32.39], [-8.11, -0.78, 31.71], [4.35, -7.95, 31.71], [-0.67, -2.24, 31.71], [0.2, -0.77, 31.0], [1.77, -3.12, 29.81], [-1.53, -3.55, 29.47], [0.15, -0.67, 29.15], [1.79, -3.37, 27.98], [0.11, -3.37, 27.26], [2.58, -4.99, 27.57], [-7.05, -2.21, 27.13], [0.03, -0.37, 26.29]], "relaxed_positions_A": [[-2.51, -1.34, 6.84], [-4.64, -2.97, 7.32], [-0.96, -3.74, 7.47], [-3.48, -3.37, 6.88], [-0.3, -1.64, 7.41], [0.02, -2.89, 7.43], [-5.38, -3.78, 7.93], [1.22, -3.31, 7.35], [-2.38, -6.05, 7.2], [-2.76, -4.47, 8.8], [-7.36, -4.27, 8.87], [-5.02, -5.81, 10.39], [0.63, -4.72, 10.2], [-6.3, -5.79, 10.3], [-1.85, -2.62, 10.15], [-2.5, -1.5, 10.15], [-4.35, -4.72, 10.47], [-1.29, -5.86, 10.08], [-4.4, -6.93, 10.37], [0.0, -2.89, 11.66], [-5.01, -2.89, 11.66], [-2.5, -4.34, 13.06], [-0.65, -1.12, 13.06], [-1.21, -4.34, 13.06], [-5.65, -7.55, 13.06], [-7.51, -4.34, 13.06], [-3.15, -5.45, 13.06], [-6.22, -4.34, 13.06], [-3.15, -3.22, 13.06], [-2.5, -1.45, 14.46], [-5.01, -5.78, 14.46], [-5.01, -2.89, 15.86], [0.65, -1.77, 15.86], [-3.79, -7.23, 15.86], [0.65, -4.01, 15.86], [0.0, -2.89, 15.86], [-1.86, -6.11, 15.86], [-1.29, -2.89, 15.86], [-4.36, -4.01, 15.86], [-7.51, -4.34, 17.25], [-2.5, -4.34, 17.25], [-2.5, -1.45, 18.65], [-5.65, -6.9, 18.65], [-1.21, -1.45, 18.65], [-5.65, -4.66, 18.65], [-5.01, -5.78, 18.65], [-3.15, -2.56, 18.65], [-3.72, -5.78, 18.65], [-0.65, -4.66, 18.65], [-0.05, -2.93, 20.07], [-4.95, -2.95, 20.08], [-2.48, -4.39, 21.56], [-4.3, -7.63, 21.46], [-3.77, -4.49, 21.49], [-6.84, -5.41, 21.38], [-7.49, -4.31, 21.4], [-1.91, -3.24, 21.56], [1.23, -4.32, 21.47], [-1.76, -5.47, 21.59], [-5.12, -5.94, 22.92], [-2.46, -1.31, 22.92], [0.26, -2.88, 24.37], [-5.6, -3.96, 23.97], [-8.6, -2.36, 24.43], [-3.21, -5.92, 24.44], [-4.95, -2.86, 24.0], [0.06, -4.16, 24.37], [-3.68, -2.86, 24.23], [-0.8, -2.13, 24.39], [-1.95, -3.86, 25.51], [-0.01, -5.68, 6.84], [-2.14, -7.3, 7.32], [1.54, -8.08, 7.47], [-0.97, -7.7, 6.88], [2.21, -5.97, 7.41], [2.52, -7.23, 7.43], [-2.88, -8.12, 7.93], [3.72, -7.65, 7.35], [-4.88, -1.71, 7.2], [-5.26, -0.14, 8.8], [-4.86, -8.6, 8.87], [-7.52, -1.47, 10.39], [-1.87, -0.38, 10.2], [-8.8, -1.45, 10.3], [0.65, -6.95, 10.15], [0.0, -5.84, 10.15], [-6.85, -0.39, 10.47], [-3.79, -1.52, 10.08], [-6.9, -2.6, 10.37], [2.5, -7.23, 11.66], [-2.5, -7.23, 11.66], [-5.01, 0.0, 13.06], [1.86, -5.45, 13.06], [-3.72, 0.0, 13.06], [-8.16, -3.22, 13.06], [-10.01, 0.0, 13.06], [-5.65, -1.12, 13.06], [-8.72, 0.0, 13.06], [-0.65, -7.55, 13.06], [0.0, -5.78, 14.46], [-7.51, -1.45, 14.46], [-2.5, -7.23, 15.86], [3.15, -6.11, 15.86], [-6.3, -2.89, 15.86], [3.15, -8.34, 15.86], [2.5, -7.23, 15.86], [-4.36, -1.77, 15.86], [1.21, -7.23, 15.86], [-1.86, -8.34, 15.86], [-10.01, 0.0, 17.25], [-5.01, 0.0, 17.25], [0.0, -5.78, 18.65], [-8.16, -2.56, 18.65], [1.29, -5.78, 18.65], [-8.16, -0.33, 18.65], [-7.51, -1.45, 18.65], [-0.65, -6.9, 18.65], [-6.22, -1.45, 18.65], [-3.15, -0.33, 18.65], [2.52, -7.2, 20.0], [-2.49, -7.17, 20.07], [-4.92, -0.02, 21.42], [-6.88, -3.18, 21.35], [-1.2, -8.64, 21.4], [0.53, -1.18, 21.46], [-0.02, -0.02, 21.43], [0.76, -7.59, 21.45], [3.71, -8.61, 21.39], [-4.31, -1.14, 21.41], [-7.53, -1.38, 22.65], [0.21, -5.88, 22.88], [2.57, -7.39, 24.25], [-3.02, -8.15, 24.25], [3.83, -7.7, 24.14], [-5.59, -1.74, 23.92], [-2.5, -6.98, 24.41], [1.69, -8.32, 24.38], [-1.21, -6.92, 24.59], [2.2, -6.16, 24.2], [-6.47, -0.61, 25.69], [-1.54, -3.64, 46.93], [-6.53, -3.96, 46.29], [-3.77, -4.92, 46.33], [-4.32, -2.04, 46.34], [-3.21, -6.53, 45.65], [-1.57, -3.66, 44.45], [-4.86, -3.63, 44.18], [-3.27, -6.54, 43.79], [-6.55, -0.75, 42.58], [-3.25, -3.63, 41.91], [-5.7, -2.23, 41.91], [-5.69, -5.06, 41.91], [-3.21, -6.53, 41.23], [-4.88, -3.64, 39.73], [-4.84, -6.54, 39.04], [-2.39, -7.94, 39.04], [-2.4, -5.11, 39.05], [-6.55, -0.75, 38.37], [-4.88, -3.64, 37.12], [-3.21, -6.53, 36.81], [3.46, -6.53, 36.51], [-4.88, -3.64, 35.26], [-1.58, -6.52, 34.58], [-4.03, -5.12, 34.58], [-4.02, -7.95, 34.58], [3.47, -6.53, 33.9], [-3.21, -6.53, 32.4], [-3.17, -3.65, 31.72], [-5.72, -2.16, 31.72], [-5.74, -5.11, 31.72], [-4.87, -3.64, 31.04], [-2.84, -6.66, 29.86], [3.41, -6.65, 29.53], [-4.84, -3.68, 29.2], [-3.1, -6.61, 28.04], [-4.86, -6.45, 27.53], [-2.62, -8.19, 27.26], [-2.16, -5.21, 27.3], [-5.2, -4.09, 26.66], [3.46, -6.53, 46.93], [-1.52, -6.85, 46.29], [1.24, -7.81, 46.33], [0.69, -4.93, 46.34], [-3.21, -0.75, 45.65], [3.44, -6.55, 44.45], [0.15, -6.52, 44.18], [-3.27, -0.76, 43.79], [-1.54, -3.64, 42.58], [1.76, -6.52, 41.91], [-0.7, -5.12, 41.91], [-0.68, -7.95, 41.91], [-3.21, -0.75, 41.23], [0.13, -6.53, 39.73], [-4.84, -0.76, 39.04], [-2.39, -2.16, 39.04], [2.6, -8.0, 39.05], [-1.54, -3.64, 38.37], [0.13, -6.53, 37.12], [-3.21, -0.75, 36.81], [-6.55, -0.75, 36.51], [0.13, -6.53, 35.26], [-1.58, -0.74, 34.58], [0.97, -8.01, 34.58], [-4.02, -2.17, 34.58], [-6.55, -0.75, 33.9], [-3.21, -0.75, 32.4], [1.84, -6.54, 31.72], [-0.72, -5.05, 31.72], [-0.73, -8.0, 31.72], [0.12, -6.53, 31.03], [-3.29, -0.95, 29.75], [-6.53, -0.74, 29.58], [0.27, -6.49, 29.19], [-3.3, -0.83, 27.9], [-4.97, -0.37, 27.29], [-2.71, -2.4, 27.13], [2.71, -8.06, 27.36], [0.63, -6.4, 26.54], [-6.55, -0.75, 46.93], [-1.52, -1.07, 46.29], [-8.78, -2.03, 46.33], [-4.32, -7.82, 46.34], [1.79, -3.64, 45.65], [-6.57, -0.77, 44.45], [0.15, -0.74, 44.18], [1.74, -3.65, 43.79], [3.47, -6.53, 42.58], [-8.25, -0.74, 41.91], [4.31, -8.01, 41.91], [-0.68, -2.17, 41.91], [1.8, -3.64, 41.23], [0.13, -0.75, 39.73], [0.17, -3.65, 39.04], [2.62, -5.05, 39.04], [-7.41, -2.22, 39.05], [3.47, -6.53, 38.37], [0.13, -0.75, 37.12], [1.8, -3.64, 36.81], [-1.55, -3.64, 36.51], [0.13, -0.75, 35.26], [-6.58, -3.63, 34.58], [0.97, -2.23, 34.58], [0.99, -5.06, 34.58], [-1.54, -3.64, 33.9], [1.8, -3.64, 32.4], [-8.18, -0.76, 31.72], [4.29, -7.94, 31.72], [-0.73, -2.22, 31.72], [0.13, -0.76, 31.01], [1.58, -3.1, 29.81], [-1.57, -3.59, 29.5], [0.01, -0.61, 29.17], [1.69, -3.37, 27.98], [0.04, -3.39, 27.18], [2.52, -4.98, 27.62], [-7.11, -2.22, 27.19], [-0.08, -0.31, 26.3]], "largest_force_eV_per_A": 0.041}, "notes_on_the_results": {"warnings": ["CaCO₃'s bare levels, and so the dipole, are those of its partly filled plane, and may be far from a real surface's. So may the line-up, where the crystals hardly bond.", "The joined cell has rearranged, moving an atom of Ca in CaCO₃ by 1.6 Å, and another search could end elsewhere."]}, "run_times": ["structure search with the learned potential PET-MAD and D3 (257 atoms): 1,565 s on 16 vCPUs (AMD EPYC).", "r²SCAN+rVV10 potentials and edges of a bulk crystal in our DFT code, 2 runs (10 to 13 atoms): 6 to 12 s each on 16 vCPUs (AMD EPYC, Intel Xeon).", "HSE06 band edges of a bulk crystal in our DFT code, 2 runs (10 to 13 atoms): 6 to 11 s each on 16 vCPUs (AMD EPYC).", "r²SCAN+rVV10 relaxation of a slab in our DFT code, 5 runs (117 to 257 atoms): 86 to 2,700 s each on 16 vCPUs (AMD EPYC, Intel Xeon).", "r²SCAN+rVV10 single point of a slab in our DFT code, 2 runs (257 atoms): 381 to 406 s each on 60 vCPUs (Intel Xeon).", "r²SCAN+rVV10 single point of a slab in our DFT code, 3 runs (117 to 140 atoms): 114 to 200 s each on 16 vCPUs (AMD EPYC)."]}